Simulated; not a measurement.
{"property": "ideal shear strength", "host": "Ge", "host_structure": "diamond-cubic", "load": "shear on (1 1 1) along [1 1 -2]", "guest": "N on 1 of 16 Ge sites", "cell": "Ge15N", "series": ["The ideal strength of diamond-cubic Ge in shear on (1 1 1) along [1 1 -2], with a guest on 1 of 16 Ge sites", "The ideal strength of diamond-cubic Ge in shear on (1 1 1) along [1 1 -2], by its share of N on Ge sites"], "definition": "The crystal's (1 1 1) planes, whose normal is z, are sheared evenly towards [1 1 -2], which is x, with its atoms and the other five stresses relaxed. The guests form an ordered, neutral superlattice, whether or not so much would dissolve. Its planes of guests can set the peak, so a random solution's strength may be quite different. The ideal strength is the first peak of the true stress against the engineering strain, along a path that keeps the cell's periodicity and the symmetry that the load leaves. It is an upper bound for a crystal with no defects, and real ones usually fail far below it. But where a guest's first peak comes at under 65% of the strain of the pure host's, its path is followed on, and a clearly higher peak is given in its place, unless the cell keeps a strain of over 5% along the load, or a change in energy of over 0.2 eV, once it's unloaded from there.", "method": "r²SCAN, PBEsol and RPBE each relaxed the crystal and followed its own path, in VASP 6.6.1 (a patched build), in a cell of 16 atoms with 216 k-points and Gaussian smearing of 0.1 eV. All values are from plane waves to 600 eV and the PAW datasets Ge_d_GW and N_GW_new. Stresses were corrected for the basis's Pulay stress. An optimiser of ours relaxed whatever the load's symmetry leaves free, until what was left should change the stress by about 1% or 0.02 GPa, though a point, even the peak, can be some 6% high where the crystal is about to give way. The highest point was then nudged, within that symmetry, and relaxed again more tightly. A fall of under 2% or 0.1 GPa isn't counted as a peak. The peak is the highest calculated point, so its strain can be off by half a step, and its stress can be about 2% low. HSE06 is a single point at r²SCAN's peak, on 8 k-points. Its stress is the slope of its energy along that path, with r²SCAN's change to the finer mesh added, so it only estimates its own peak. The runs had no spin, and at the highest stress a start from parallel moments found no lower state. With no load, the cell was also relaxed from a shake, which found nothing over 0.015 eV lower. It was then relaxed with each unlike bond of the guest pulled open by 1 Å, and with two open, which found nothing over 0.01 eV lower. The pure host's path, on its own usual k-mesh, was tested near its highest stress, and further back if it was unstable there. The test took the phonons by finite displacements (Phonopy), at the 16 wavevectors of a supercell of 32 atoms with 64 k-points, and long waves in every direction from the elastic constants under that stress. It misses instabilities at other wavevectors, and any that has healed by that strain. Wavevectors are in the conventional cell's reciprocal vectors. Gaps are those on the k-mesh. There is no spin–orbit coupling, zero-point motion or temperature.", "known_errors": "Values of this sort haven't been checked against measurements. In a sample of cases, a finer k-mesh with less smearing moved most peaks by under 1%, but several metals' by up to 7%. Where a curve pauses, the mesh can also decide whether that pause counts as the first peak, and so change the value severalfold. Single points in a second code, our DFT code, on the same structures gave most peak stresses within 2%, and all over 1 GPa within 6%. Where PBEsol's peak was estimated in the same way as HSE06's, as a test, it missed that functional's own by 1% at the median, but by over 10% in a few cases. With free carriers the first slope is less certain than the peak. On the finer mesh with less smearing it rose by 6% with B in Si, though it didn't move with Si in AlN.", "doubts": ["Some of these results are doubtful; see the notes after them."], "peak_stress_GPa": {"r2SCAN": 4.26, "PBEsol": 3.49, "RPBE": 3.29, "HSE06": 4.39}, "agreement": "The methods span 1.1 GPa, or 29% of their mean size.", "strain_at_the_peak_percent": {"r2SCAN": 24.9, "PBEsol": 17.5, "RPBE": 24.1}, "how_the_path_ends": {"r2SCAN": "The stress has a first peak of 3.36 GPa at a strain of 10.5%, where the guest probably rearranges, and then climbs higher. The stress passes through a smooth peak. Unloaded from the later peak, the cell returns to its unstrained shape and energy.", "PBEsol": "The stress passes through a smooth peak.", "RPBE": "The stress has a first peak of 2.05 GPa at a strain of 7.4%, where the guest probably rearranges, and then climbs higher. The stress passes through a smooth peak. Unloaded from the later peak, the cell returns to its unstrained shape and energy."}, "earlier_instability": "Whether a distortion that the path forbids sets in earlier wasn't tested. In r²SCAN, in the pure host, no tested phonon or long wave is clearly unstable at a strain of 24.5%, where the stress is 98% of its highest.", "pure_host_peak_stress_on_the_same_k_points_GPa": {"r2SCAN": 6.19, "PBEsol": 4.73, "RPBE": 4.94}, "change_from_the_pure_host_percent": {"r2SCAN": -31.1, "PBEsol": -26.4, "RPBE": -33.4}, "agreement_on_the_change": "The methods agree on the sign. They span 7 percentage points, or 23% of their mean size.", "unstrained_crystal": {"space_group": "F-43m (216)", "conventional_cell_to_which_the_indices_refer_as_a_mean_over_the_supercell": {"r2SCAN": {"a_ang": 5.57}, "PBEsol": {"a_ang": 5.56}, "RPBE": {"a_ang": 5.696}}, "volume_that_the_guest_adds_good_to_about_1_r2SCAN_ang3": -21.1, "structure_r2SCAN": {"cell_ang": [[-2.274, 3.939, 6.432], [-2.274, -3.939, 6.432], [4.548, 0.0, 6.432]], "atoms_ang": ["Ge 0.000 0.000 2.188", "Ge 2.268 0.000 3.220", "Ge 2.485 0.000 5.702", "Ge -1.134 -1.964 3.220", "Ge -1.242 -2.152 5.702", "Ge 1.134 -1.964 6.428", "Ge 1.142 -1.978 8.840", "Ge -1.134 1.964 3.220", "Ge -1.242 2.152 5.702", "Ge 1.134 1.964 6.428", "Ge 1.142 1.978 8.840", "Ge -2.268 0.000 6.428", "Ge -2.284 0.000 8.840", "Ge 0.000 0.000 9.647", "Ge 0.000 0.000 12.070", "N 0.000 0.000 0.000"]}}, "path_r2SCAN": {"columns": ["strain_percent", "stress_GPa", "energy_meV_per_atom", "volume_change_percent", "strain_along_z_percent", "the_Ge–N_bond_that_stretches_most_ang", "gap_eV"], "rows": ["0.0 | 0.0 | 0.0 | 0.0 | 0.0 | 2.188 | 0.0", "1.4 | 0.53 | 0.5 | 0.0 | 0.0 | 2.2 | 0.0", "3.5 | 1.3 | 3.1 | 0.0 | 0.0 | 2.22 | 0.0", "7.0 | 2.47 | 12.1 | 0.0 | 0.0 | 2.264 | 0.0", "8.8 | 2.96 | 18.6 | -0.1 | 0.0 | 2.3 | 0.0", "10.5 | 3.36 | 26.0 | -0.1 | 0.0 | 2.385 | 0.0", "10.9 | 3.02 | 27.2 | 0.7 | -0.1 | 2.772 | 0.0", "14.4 | 3.58 | 43.1 | 1.0 | 0.0 | 2.95 | 0.0", "17.9 | 3.97 | 61.6 | 1.0 | 0.1 | 3.021 | 0.0", "21.4 | 4.16 | 81.3 | 0.9 | 0.1 | 3.103 | 0.0", "24.9 | 4.26 | 101.9 | 0.6 | 0.2 | 3.153 | 0.0", "28.4 | 4.24 | 122.7 | 0.2 | 0.2 | 3.217 | 0.0", "31.9 | 4.02 | 142.8 | -0.5 | 0.1 | 3.257 | 0.0"]}, "path_PBEsol_strain_percent_and_stress_GPa": "0.0 0.0; 1.4 0.47; 3.5 1.12; 7.0 2.04; 10.5 2.8; 14.0 3.33; 17.5 3.49; 21.0 3.46; 24.5 3.48; 26.2 3.46; 28.0 3.11", "path_RPBE_strain_percent_and_stress_GPa": "0.0 0.0; 1.4 0.44; 3.5 1.06; 5.2 1.53; 6.1 1.75; 7.0 1.98; 7.4 2.05; 7.9 1.77; 11.4 2.36; 14.9 2.78; 18.4 3.06; 21.9 3.25; 24.1 3.29; 25.4 3.28; 27.1 3.21; 28.9 3.08", "at_the_highest_stress_r2SCAN": {"space_group": "Cm (8)", "stresses_xx_yy_zz_yz_xz_xy_GPa_tension_positive": [0.01, 0.02, 0.01, 0.0, 4.26, 0.0], "bonds_in_the_cell_with_their_lengths_unstrained_and_here_ang": ["1 Ge–N: 2.19 to 3.15", "2 Ge–Ge: 2.49 to 2.63", "1 Ge–Ge: 2.41 to 2.52", "2 Ge–Ge: 2.41 to 2.51", "2 Ge–Ge: 2.42 to 2.50", "2 Ge–Ge: 2.41 to 2.47", "2 Ge–Ge: 2.49 to 2.55", "8 more sets", "1 Ge–Ge: 2.49 to 2.40", "2 Ge–N: 2.19 to 1.98", "1 Ge–N: 2.19 to 1.94"], "structure": {"cell_ang": [[-0.638, 4.009, 6.443], [-0.638, -4.009, 6.443], [6.089, 0.0, 6.443]], "atoms_ang": ["Ge 0.543 0.000 2.221", "Ge 2.807 0.000 3.157", "Ge 3.616 0.000 5.413", "Ge -0.417 -2.053 3.296", "Ge 0.248 -2.324 5.822", "Ge 2.703 -1.998 6.406", "Ge 3.351 -2.060 8.789", "Ge -0.417 2.053 3.296", "Ge 0.248 2.324 5.822", "Ge 2.703 1.998 6.406", "Ge 3.351 2.060 8.789", "Ge -0.602 0.000 6.450", "Ge 0.024 0.000 8.829", "Ge 2.392 0.000 9.636", "Ge 3.121 0.000 12.023", "N 0.391 0.000 0.289"]}}, "gaps_there_on_HSE06's_mesh_eV": {"HSE06": 0.0, "r2SCAN": 0.0}, "notes_on_the_results": {"doubts": ["HSE06's estimate is rough, since on its coarser k-mesh the same estimate of r²SCAN's own stress is 29% off.", "In r²SCAN the structure changes abruptly, or the stress dips, just past 10.5% strain and 3.36 GPa, so its highest stress may be another form's.", "In RPBE the structure changes abruptly, or the stress dips, just past 7.4% strain and 2.05 GPa, so its highest stress may be another form's."]}, "run_times": ["r²SCAN relaxation of the crystal, in VASP, 2 runs (2 atoms): 35 to 154 s each on 16 vCPUs (AMD EPYC).", "r²SCAN relaxations of the crystal with its guest, in VASP (16 atoms): 2,705 s on 32 vCPUs (Intel Xeon).", "r²SCAN relaxation of the crystal, in VASP, 4 runs (16 atoms): 5,881 to 25,594 s each on 32 vCPUs (AMD EPYC, Intel Xeon).", "r²SCAN relaxations along the path, in VASP, 17 runs (16 atoms): 1,393 to 6,994 s each on 32 vCPUs (AMD EPYC, Intel Xeon).", "r²SCAN relaxations along the path, in VASP, 7 runs (2 atoms): 726 to 1,581 s each on 16 vCPUs (AMD EPYC, Intel Xeon).", "r²SCAN phonons and stiffness of the unstrained crystal, in VASP (32 atoms): 3,230 s on 32 vCPUs (AMD EPYC).", "r²SCAN phonons and stiffness of the strained crystal, in VASP (32 atoms): 5,854 s on 32 vCPUs (Intel Xeon).", "r²SCAN single point at the peak, and a trial of moments, in VASP (16 atoms): 1,198 s on 32 vCPUs (Intel Xeon).", "HSE06 single point at the peak, in VASP (16 atoms): 2,071 s on 32 vCPUs (AMD EPYC).", "r²SCAN single point at the peak, in VASP (16 atoms): 87 s on 32 vCPUs (AMD EPYC).", "PBEsol relaxation of the crystal, in VASP (16 atoms): 1,608 s on 32 vCPUs (AMD EPYC).", "PBEsol relaxations along the path, in VASP, 7 runs (16 atoms): 1,248 to 2,377 s each on 32 vCPUs (AMD EPYC, Intel Xeon).", "PBEsol relaxation of the crystal, in VASP (2 atoms): 47 s on 16 vCPUs (AMD EPYC).", "PBEsol relaxations along the path, in VASP (2 atoms): 526 s on 16 vCPUs (AMD EPYC).", "RPBE relaxation of the crystal, in VASP, 2 runs (16 atoms): 570 to 4,379 s each on 32 vCPUs (AMD EPYC, Intel Xeon).", "RPBE relaxations along the path, in VASP, 13 runs (16 atoms): 778 to 4,141 s each on 32 vCPUs (AMD EPYC, Intel Xeon).", "RPBE relaxation of the crystal, in VASP (2 atoms): 286 s on 16 vCPUs (AMD EPYC).", "RPBE relaxations along the path, in VASP (2 atoms): 551 s on 16 vCPUs (AMD EPYC)."]}